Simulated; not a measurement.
{"formula": "RaNb2O6", "space_group": "P2_1/c", "property": "phonon spectrum", "method": {"name": "harmonic phonons by finite displacements in r²SCAN", "program": "The DFT code for the forces and phonopy 4.13 for the interpolation, with our own scripts for the force constants and sums", "known_error": "In our tests of r²SCAN on insulators without moments, the highest optical frequency at Γ, without any longitudinal shift, was typically 1.3% from the measured one (91 crystals) and the entropy at 298 K 1.2% (62), with nine in ten within about 6 and 4%, but one soft polar mode was 30% too low."}, "notes": ["The force constants are from frozen waves at 8 distinct wavevectors, on a superlattice that is at least 8 Å across.", "The LO–TO splitting is from Born charges and ε∞ found by perturbation theory with r²SCAN.", "The optical frequencies at Γ are without the shift of the longitudinal modes.", "On a superlattice under 10 Å across the displacements may be off by 5% or more, since it has few of the long waves on which they rest.", "The sums over the modes are given whether or not the crystal survives to each temperature, and leave out anharmonicity and thermal expansion.", "An instability between the calculated wavevectors could be missed, as could a weak one to a uniform strain.", "The Debye temperature is that of a Debye spectrum with the same mean frequency, and can lie far from the usual one, which rests on the sound waves.", "The dispersion's lines are in the reciprocal axes of the conventional cell, and run from Γ up to the wave that doubles the primitive cell. A point with * is interpolated, which is least sure for the lowest branches, and can make a real mode imaginary. At ζ = 0 the longitudinal modes have their shift for that direction. On a superlattice under 10 Å across, a low mode with * can be off by half or more, as one was in our test of HfVGe.", "Wavevectors q are in the reciprocal axes of the conventional cell.", "The vibrations are calculated without spin–orbit coupling, which can shift them with such heavy atoms.", "The remaining notes are on the crystal's structure and ground state.", "Nearly all the compounds of Ra from which the hull is built are copies of like elements' compounds, so a missing competing phase is likelier than usual.", "In a wide-gap oxide of Ti, V, Nb, Ta, Mo or W, the gap in r²SCAN is typically 0 to 15% below the measured edge of absorption, by our tests."], "structure": {"cell": {"a": 4.015, "b": 6.145, "c": 10.484, "beta": 90.43}, "sites": [["Ra", "2a", 0, 0, 0], ["Nb", "4e", 0.4587, 0.043, 0.3495], ["O", "4e", 0.0003, 0.5741, 0.154], ["O", "4e", 0.4987, 0.6288, 0.6998], ["O", "4e", 0.503, 0.1942, 0.534]], "relaxed_in": "r²SCAN", "starting_structure": "a guess, made by putting other elements into another crystal's structure, with its cell estimated from like compounds, by learned potentials and a fit to DFT's volumes"}, "values": {"has_imaginary_modes": false, "highest_frequency_cm-1": 884, "optical_frequencies_at_gamma_cm-1": [52, 65, 67, 72, 104, 105, 110, 110, 123, 135, 139, 163, 176, 183, 195, 196, 224, 268, 274, 281, 282, 287, 294, 297, 299, 299, 301, 330, 331, 332, 344, 357, 373, 399, 401, 428, 428, 473, 492, 502, 559, 566, 583, 589, 616, 618, 699, 700, 746, 818, 824], "highest_longitudinal_frequency_at_gamma_cm-1": 843, "frequencies_at_zone_boundary_cm-1": {"q = (1/2, 1/2, 1/2)": [16, 16, 63, 63, 94, 94, 124, 124, 145, 145, 149, 149, 179, 179, 191, 191, 209, 209, 222, 222, 247, 247, 275, 275, 280, 280, 309, 309, 316, 316, 364, 364, 371, 371, 404, 404, 427, 427, 441, 441, 480, 480, 520, 520, 622, 622, 656, 656, 668, 668, 871, 871, 878, 878], "q = (1/2, 1/2, 0)": [19, 19, 63, 63, 94, 94, 114, 114, 134, 134, 158, 158, 185, 185, 188, 188, 206, 206, 227, 227, 249, 249, 274, 274, 291, 291, 302, 302, 312, 312, 355, 355, 378, 378, 400, 400, 425, 425, 448, 448, 479, 479, 524, 524, 618, 618, 655, 655, 670, 670, 871, 871, 878, 878], "q = (1/2, 0, 0)": [33, 39, 59, 72, 93, 103, 108, 115, 127, 133, 145, 145, 173, 183, 187, 192, 200, 207, 219, 227, 240, 252, 280, 281, 286, 304, 306, 328, 334, 338, 339, 354, 376, 387, 394, 405, 412, 418, 439, 439, 463, 480, 508, 587, 598, 632, 635, 647, 648, 689, 860, 871, 878, 884], "q = (1/2, 0, 1/2)": [35, 35, 67, 67, 101, 101, 117, 117, 127, 127, 146, 146, 165, 165, 201, 201, 217, 217, 227, 227, 235, 235, 270, 270, 290, 290, 322, 322, 336, 336, 345, 345, 385, 385, 401, 401, 416, 416, 441, 441, 473, 473, 558, 558, 594, 594, 646, 646, 676, 676, 865, 865, 882, 882], "q = (0, 0, 1/2)": [43, 43, 45, 45, 54, 54, 94, 94, 104, 104, 117, 117, 137, 137, 172, 172, 191, 191, 249, 249, 272, 272, 276, 276, 288, 288, 292, 292, 321, 321, 329, 329, 336, 336, 364, 364, 399, 399, 441, 441, 486, 486, 564, 564, 585, 585, 617, 617, 699, 699, 743, 743, 829, 829], "q = (0, 1/2, 0)": [43, 43, 72, 72, 75, 75, 93, 93, 103, 103, 121, 121, 144, 144, 157, 157, 189, 189, 199, 199, 263, 263, 288, 288, 292, 292, 296, 296, 313, 313, 327, 327, 339, 339, 354, 354, 385, 385, 487, 487, 491, 491, 560, 560, 579, 579, 592, 592, 652, 652, 775, 775, 822, 822], "q = (0, 1/2, 1/2)": [44, 44, 73, 73, 82, 82, 83, 83, 104, 104, 120, 120, 144, 144, 161, 161, 189, 189, 222, 222, 253, 253, 277, 277, 293, 293, 299, 299, 308, 308, 333, 333, 339, 339, 349, 349, 398, 398, 478, 478, 488, 488, 558, 558, 577, 577, 599, 599, 648, 648, 772, 772, 824, 824]}, "dispersion_cm-1": {"(ζ, 0, 0)": {"ζ = 0": [0, 0, 0, 52, 65, 67, 72, 105, 105, 110, 110, 123, 135, 139, 165, 176, 183, 196, 196, 224, 268, 274, 282, 287, 294, 297, 298, 299, 301, 317, 329, 332, 344, 357, 373, 393, 401, 409, 428, 437, 473, 492, 502, 559, 566, 583, 616, 618, 699, 700, 746, 818, 824, 843], "ζ = 1/4*": [38, 39, 55, 71, 81, 84, 92, 108, 129, 139, 147, 163, 166, 169, 170, 188, 207, 211, 218, 225, 229, 243, 250, 258, 265, 281, 285, 313, 333, 339, 342, 359, 372, 377, 388, 392, 402, 410, 425, 437, 469, 486, 504, 583, 605, 617, 629, 643, 674, 680, 807, 840, 846, 859], "ζ = 1/2": [33, 39, 59, 72, 93, 103, 108, 115, 127, 133, 145, 145, 173, 183, 187, 192, 200, 207, 219, 227, 240, 252, 280, 281, 286, 304, 306, 328, 334, 338, 339, 354, 376, 387, 394, 405, 412, 418, 439, 439, 463, 480, 508, 587, 598, 632, 635, 647, 648, 689, 860, 871, 878, 884]}, "(0, ζ, 0)": {"ζ = 0": [0, 0, 0, 52, 65, 67, 72, 104, 105, 110, 122, 129, 135, 148, 163, 176, 183, 195, 196, 224, 268, 274, 281, 287, 291, 294, 297, 299, 299, 315, 330, 331, 332, 348, 357, 373, 399, 401, 428, 473, 487, 492, 502, 566, 583, 586, 589, 618, 699, 700, 700, 813, 818, 824], "ζ = 1/4*": [34, 46, 48, 67, 67, 70, 74, 100, 102, 112, 118, 126, 138, 142, 155, 173, 187, 189, 197, 216, 264, 270, 284, 286, 292, 293, 295, 297, 307, 314, 327, 335, 336, 345, 348, 374, 378, 393, 458, 479, 492, 499, 525, 566, 581, 589, 589, 595, 662, 685, 744, 796, 814, 830], "ζ = 1/2": [43, 43, 72, 72, 75, 75, 93, 93, 103, 103, 121, 121, 144, 144, 157, 157, 189, 189, 199, 199, 263, 263, 288, 288, 292, 292, 296, 296, 313, 313, 327, 327, 339, 339, 354, 354, 385, 385, 487, 487, 491, 491, 560, 560, 579, 579, 592, 592, 652, 652, 775, 775, 822, 822]}, "(0, 0, ζ)": {"ζ = 0": [0, 0, 0, 52, 67, 72, 81, 104, 105, 110, 110, 123, 135, 139, 170, 176, 183, 196, 224, 260, 268, 274, 282, 282, 287, 294, 297, 299, 301, 326, 329, 331, 332, 344, 357, 373, 400, 401, 428, 452, 473, 492, 559, 566, 583, 588, 616, 618, 699, 700, 739, 746, 824, 832], "ζ = 1/4*": [22, 24, 34, 54, 61, 64, 82, 103, 104, 108, 113, 121, 136, 137, 170, 175, 186, 195, 232, 262, 266, 270, 281, 283, 284, 293, 293, 294, 311, 326, 329, 329, 333, 342, 358, 370, 399, 400, 433, 449, 478, 491, 561, 565, 583, 587, 616, 618, 699, 699, 740, 745, 826, 831], "ζ = 1/2": [43, 43, 45, 45, 54, 54, 94, 94, 104, 104, 117, 117, 137, 137, 172, 172, 191, 191, 249, 249, 272, 272, 276, 276, 288, 288, 292, 292, 321, 321, 329, 329, 336, 336, 364, 364, 399, 399, 441, 441, 486, 486, 564, 564, 585, 585, 617, 617, 699, 699, 743, 743, 829, 829]}}, "density_of_states": {"bin_width_cm-1": 50, "percent_of_modes": [4, 8, 9, 10, 9, 10, 8, 9, 4, 6, 2, 4, 5, 4, 0, 1, 3, 3]}, "mean_frequency_cm-1": 344, "mean_frequency_by_element_cm-1": {"Ra": 73, "Nb": 254, "O": 419}, "debye_temperature_of_the_mean_frequency_K": 660, "widest_gap_cm-1": 0, "zero_point_energy_meV_per_atom": 64.0, "vibrational_free_energy_meV_per_atom": {"50 K": 64, "100 K": 61, "200 K": 50, "298 K": 31, "600 K": -63, "1000 K": -244}, "vibrational_entropy_J_per_K_mol_atoms": {"50 K": 2.3, "100 K": 6.5, "200 K": 15.0, "298 K": 22.0, "600 K": 37.0, "1000 K": 49.2}, "isochoric_heat_capacity_J_per_K_mol_atoms": {"50 K": 3.8, "100 K": 8.8, "200 K": 15.7, "298 K": 19.3, "600 K": 23.1, "1000 K": 24.3}, "isochoric_specific_heat_at_298_K_J_per_g_K": 0.342, "mean_on_site_force_constant_N_per_m": {"Ra": 96, "Nb": 500, "O": 207}, "rms_displacement_along_one_axis_at_298_K_Å": {"Ra": 0.108, "Nb": 0.063, "O": 0.093}, "rms_displacement_along_one_axis_at_0_K_Å": {"Ra": 0.036, "Nb": 0.032, "O": 0.059}, "rms_displacement_by_axis_at_298_K_Å": {"Ra": {"a": 0.07, "b": 0.093, "c": 0.148}, "Nb": {"a": 0.059, "b": 0.065, "c": 0.065}, "O": {"a": 0.091, "b": 0.09, "c": 0.097}}}, "ground_state": {"method": "r²SCAN", "program": "dft", "energy_above_hull_meV_per_atom": 0, "magnetic_order": "none"}, "notes_on_the_results": {"notes": ["The zone's boundary is listed only where a wave doubles the cell. The softest mode there has 87% of its kinetic energy on Ra and 12% on O. Ra moves furthest.", "The spectrum has no gap wider than 6 cm⁻¹."]}, "run_times": {"this_property": ["r²SCAN single point, 31 runs (18 atoms, 64 k-points): 43 s to 2.2 min each on 4 vCPUs (Intel Xeon), summing to 50 min.", "r²SCAN single point, 101 runs (36 atoms, 32 k-points): 27 s to 3.9 min each on 16 vCPUs, summing to 2.0 h.", "r²SCAN DFPT permittivity and Born charges with their ground state (18 atoms, 36 k-points, 192-point k-mesh for the field's response in a reduced basis): 3.8 min on 16 vCPUs (Intel Xeon).", "phonopy, phonon spectrum and thermal properties from given force constants (18 atoms): 4 s on 4 vCPUs (AMD EPYC).", "phonopy, phonon density of states from given force constants (18 atoms): 2 s on 4 vCPUs (AMD EPYC).", "phonopy, phonon dispersion from given force constants (18 atoms): 1 s on 4 vCPUs (AMD EPYC).", "Together these used 36 vCPU-hours."]}}